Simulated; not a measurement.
{"property": "local vibrational modes of a defect", "host": "wurtzite AlN", "formula": "AlN", "defect": "an interstitial Al", "symbol": "Al_i", "charge": "+1", "space_group_of_the_host": "P6_3mc", "series": ["Local modes of an interstitial atom in wurtzite AlN", "Local modes of Al_i in wurtzite AlN, by charge", "Local modes of Al_i(+1) across hosts"], "method": "Every value is calculated by DFT, and not measured, in the plane-wave PAW program VASP 6.6.1, and is in the meta-GGA r²SCAN unless it's under another method's name. The cell has 160 sites, on the lattice of r²SCAN in our DFT code, with one mean-value k-point, a cutoff of 500 eV and the PAW files Al and N_GW_new. Its charge has a uniform background, and its forces no correction for that. Each run began with a rough one in PBEsol, from neutral atoms, whose mismatch in charge can set off a BRMIX warning there. The form and spin that it starts from were the lowest at this charge in HSE06, in a search of many sites, shapes and spins in our DFT code, in which this charge is stable for some Fermi levels. That leaves out states whose carrier spreads into the host's bands. Such a search misses a lower form in about 4% of cases. r²SCAN relaxed that start, and moved the light atom (Al#1) by ±0.02 Å along three axes. The other force constants began as the perfect supercell's in r²SCAN, with guessed springs for new bonds. Those that a local mode needs were then calculated, by further moves along it, until at least 95% of it lay along calculated moves. That analysis is by our own code. To compare methods, r²SCAN, the screened hybrid HSE06 and the GGAs PBEsol and RPBE were each set to relax the defect in a cell of 72 sites with one k-point, and to move it there along the highest of those modes, up to three (only the highest of a degenerate set), allowing for a small change in their shape. All keep that one lattice. Each method's own would change its values. There is no dispersion term, spin–orbit coupling, temperature or zero-point expansion of the lattice.", "lab_check": "For modes of heavier atoms, r²SCAN passed a check against 45 measured lines in semiconductors, with none in an oxide. It found no mode for one. Its harmonic values of the rest were 2.0% off on average and 9% at worst, and its changes between defects in one host were 8% off, with the right sign in 269 of the 270 that were over 3%. HSE06 was about 2% off, and PBEsol and RPBE 3 to 4% too low. Over both H and heavier atoms, 45 isotope shifts were 4.6% off. Most of the measured lines were read in abstracts, reviews and tables, and no mode in a gap of the host's bands was among them.", "known_error": "Most defects' modes in such crystals differ by under 3% between this cell and a smaller one. But among those for which the smaller was given up, as here, they differed by up to 15%, and no cell larger than this one was tried. Harder PAW files at 950 eV changed 115 defects' modes by 0.5% on average and 7% at most. Moving every atom changed three defects' by at most 0.2%. A mode near a band's edge can count as local in one cell and not in another, and one can be missed if it's weakly localised, above all in a gap, or if it lies mostly on a displaced neighbour. Under 1,000 cm⁻¹ HSE06's values, which come from its forces, are now and then rough. ", "definitions": "A local mode here lies outside the perfect crystal's phonon bands (over 1% above their top, or in a gap and 2.5% clear of them), and has at least 30% of its kinetic energy on the light atoms and their neighbours. The defect's other atoms may have modes of their own, which are given apart, and only where they were calculated and lie over 2% above the bands. The point group is that of the atoms within about 3 Å of the defect, to 0.05 Å. Modes that it makes degenerate are given as one, at their mean, since the cell's shape and its k-points can split them, and can lower the point group too. Wavenumbers are harmonic unless they're called anharmonic, and are for each element's commonest isotope. Whether a mode shows in infrared absorption or Raman scattering isn't calculated. A light atom's force constants and own wavenumbers are with every other atom held, along its three principal axes, and aren't lines of a spectrum. Its quartiles are those of the wavenumbers among which its kinetic energy along that axis is shared once all atoms move. Inside the host's bands these are rough, since they rest mostly on the perfect crystal's force constants, and are no sharp lines. A small v is a vacancy.", "notes": ["A smaller cell, of 72 sites, was tried first and given up. A light atom's bond came out 1.5% off the search's."], "structure_in_r²SCAN": {"shape": "One Al lies between the sites, with 3 N at 1.82 to 1.90 Å and 6 Al at 2.36 to 2.48 Å. Of the host's other atoms, these have drawn apart: Al–N from 1.90 to 2.95 Å.", "point_group": "Cs", "atoms_Å": {"Al#1": "0.000 0.000 0.000", "N#2": "0.000 1.491 1.047", "N#3": "-1.481 -1.031 0.587", "N#4": "1.484 -1.030 0.586", "Al#5": "0.001 1.407 -1.899", "Al#6": "1.734 0.777 1.413", "Al#7": "-1.734 0.777 1.415", "Al#8": "-1.535 -1.068 -1.560", "Al#9": "1.536 -1.066 -1.562", "Al#10": "0.001 -2.138 1.261"}, "largest_force_left_eV/Å": 0.01}, "electrons_in_r²SCAN": {"net_spin_μB": 0, "least_gap_within_one_spin_at_the_k_point_eV": 2.47, "energies_of_other_net_spins_above_it_unrelaxed_with_72_sites_eV": {"2 μB": 1.74}}, "top_of_the_host's_phonon_bands_in_r²SCAN": "898 cm⁻¹, from the force constants of a perfect cell of 160 sites. Those lack the long-range field of the longest longitudinal optical waves, which may lie higher, or in a gap. Without that field a gap among the optical bands can also close, and a mode in it then isn't listed.", "local_modes": [{"r²SCAN_wavenumber_cm⁻¹": 913, "degeneracy": 1, "lies": "2% above the host's phonon bands, but so near them that the longest longitudinal optical waves, which the cell lacks, may reach it", "motion": "It's mostly a motion of other atoms, with under a tenth of its kinetic energy on Al#1.", "shares_of_its_kinetic_energy": {"N#2": 0.51, "Al#1": 0.07}, "moves_for_a_longest_of_1": {"Al#1": "0.00 -0.21 -0.17", "N#2": "0.00 0.92 0.39", "N#3": "-0.08 -0.03 0.02", "N#4": "0.08 -0.03 0.02", "Al#5": "0.00 -0.07 0.00", "Al#6": "0.02 -0.07 -0.02", "Al#7": "-0.01 -0.08 -0.02", "Al#8": "0.05 0.01 0.04", "Al#9": "-0.05 0.01 0.04", "Al#10": "0.00 0.06 -0.03"}, "changes_of_bonds_with_those_moves": {"Al#1–N#2": 1.25, "Al#1–Al#6": 0.15, "Al#1–Al#7": 0.15, "Al#1–Al#8": -0.26, "Al#1–Al#9": -0.26, "Al#1–Al#10": -0.16}, "isotopes_in_r²SCAN": [{"change": "¹⁵N in place of ¹⁴N at N#2", "no_value": "It then mixes with other modes, or no longer counts as local."}], "by_method_with_72_sites_cm⁻¹": {"r²SCAN": 903, "HSE06": 897, "PBEsol": 871, "RPBE": 883, "r²SCAN on a shifted 2×2×2 k-mesh": 904}, "methods'_range_as_%_of_their_mean": 3.7}], "light_atoms_in_r²SCAN": [{"atom": "Al#1", "neighbours_Å": {"N#2": 1.822, "N#3": 1.898, "N#4": 1.899, "Al#5": 2.363, "Al#6": 2.369, "Al#7": 2.369, "Al#8": 2.435, "Al#9": 2.436, "Al#10": 2.482}, "principal_axes": [{"axis": "0.00 0.44 0.90", "force_constant_eV/Å²": 31.4, "own_wavenumber_cm⁻¹": 562, "quartiles_cm⁻¹": [310, 560, 640]}, {"axis": "1.00 0.02 -0.01", "force_constant_eV/Å²": 25.8, "own_wavenumber_cm⁻¹": 510, "quartiles_cm⁻¹": [320, 490, 570]}, {"axis": "-0.02 0.90 -0.44", "force_constant_eV/Å²": 23.1, "own_wavenumber_cm⁻¹": 483, "quartiles_cm⁻¹": [220, 440, 550]}]}], "bonds_by_method_with_72_sites_Å": {"Al#1–N#2": {"r²SCAN": 1.831, "HSE06": 1.836, "PBEsol": 1.843, "RPBE": 1.842, "r²SCAN on a shifted 2×2×2 k-mesh": 1.831}}, "host_crystal": {"primitive_cell_Å": ["3.1071 0.0000 0.0000", "-1.5536 2.6908 0.0000", "0.0000 0.0000 4.9789"], "supercell_matrices": {"160 sites": [[-4, 0, 0], [1, -2, 2], [2, 5, 0]], "72 sites": [[-3, -1, -1], [3, 1, -1], [0, -3, 1]]}}, "run_times": ["r²SCAN relaxation, force constants and local modes, in VASP, in the small cell (73 atoms): 3,842 s on 16 vCPUs (AMD EPYC).", "r²SCAN relaxation, force constants and local modes, in VASP, in the main cell (161 atoms): 13,932 s on 16 vCPUs (AMD EPYC).", "r²SCAN relaxation and displacements, in VASP, in the small cell (73 atoms): 790 s on 16 vCPUs (Intel Xeon).", "HSE06 relaxation and displacements, in VASP, in the small cell (73 atoms): 729 s on 16 vCPUs (AMD EPYC).", "PBEsol relaxation and displacements, in VASP, in the small cell (73 atoms): 129 s on 16 vCPUs (AMD EPYC).", "RPBE relaxation and displacements, in VASP, in the small cell (73 atoms): 170 s on 16 vCPUs (AMD EPYC).", "r²SCAN relaxation and displacements, in VASP, in the small cell, on a 2×2×2 k-mesh (73 atoms): 512 s on 16 vCPUs (AMD EPYC).", "r²SCAN single point at another spin, in VASP, in the small cell (73 atoms): 97 s on 16 vCPUs (AMD EPYC)."]}